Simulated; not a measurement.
{"film": "amorphous InGaZnO₄ (cooled at 3 K/ps)", "defect": "two H in an oxygen vacancy", "series": "Pairs of H in oxygen vacancies in amorphous InGaZnO₄ (cooled at 3 K/ps), from site to site", "method": "Plane-wave PAW DFT in our DFT code, at the one k-point (¼, ¼, ¼) and at the film's own fixed lattice. r²SCAN found the structures, with the middle of a smooth cutoff at 330 eV in the searches and then at 540 eV. HSE06, DD-PBE0 and HISS are single points at those structures, at 510 eV. DD-PBE0 has 1/ε∞ = 0.275 of exact exchange, by the film's calculated ε∞, and HISS is a double range-separated hybrid. An even number of electrons was relaxed without spin, and then tested for a lower magnetic state in r²SCAN, but in the hybrids only at saddles with a narrow gap. \"HSE06, relaxed\" is no single point, but has each structure converged again in HSE06. At each charge DFT relaxed starting structures about the site, and for a full shell that stayed there a learned potential proposed more. The lowest form at the site was taken, which needn't be the lowest in the cell. Where hops were searched, it then settled, step by step, into any lower minimum that it reaches with its electrons kept, either over less than 0.2 eV or, if that minimum is no hop away, by a way no higher than its lowest hop. Values are for the settled form unless they say otherwise. At charge 0 only forms with both H on metals were searched, and others may lie lower. At +2, which was searched less widely, the pair is H₂, or one H on metal with a hydroxyl near it. A hop moves an O or H by over 1.5 Å to another site, or changes what an H is bonded to. It keeps any trapped electrons at every minimum and saddle on its way, and in r²SCAN has a barrier back of at least 0.15 eV. Its barrier is r²SCAN's highest saddle over the start, with no zero-point energy or correction for images. Where it has several, those within 0.1 eV of that one were tested too, and some lower ones, as where its prefactor is large. Its rate adds the waiting time over any of them that lengthens the wait by a quarter or more in some method. An untested one may still be the slowest. A rate is along that one way, and counts no time in any minimum but the start. A hop's end may fall further. A single hop may be undone, so these aren't the activation energies of diffusion. Climbing-image nudged elastic bands (NEBs) ran towards the likeliest neighbouring minima. A saddle was sought at each hump, and any that converged was relaxed down both sides, until saddles, or NEBs with no hump, joined the two ends, or a few rounds had run. The lowest hops found are given, with each sort of end in turn. Rates are from harmonic transition-state theory with quantum modes and no thermal expansion, times Skodje and Truhlar's tunnelling factor for a parabolic barrier. A prefactor is one saddle's rate divided by exp(−barrier/kT), so it includes the zero-point energy, which the barrier leaves out. Every method's rate has r²SCAN's prefactor, in which any other mode within 15 cm⁻¹ of zero counts as 15. The modes are the whole cell's, at the lower cutoff. Structures and charges are r²SCAN's. In, Ga and Zn count as bonded to O within 2.65, 2.35 and 2.5 Å, and to H within 2.45, 2.2 and 2.25. A bond to O is broken or made if it passes that by 0.15 Å on both sides. Coordinates are in Å from the O, the vacant site, the H or the middle of two H.", "film's_making": "The film is modelled by 8 cubic, periodic and stoichiometric cells of 168 atoms, with no surface and no hydrogen of their own. A learned potential cooled each from a melt, at 3 K/ps from 1,900 to 700 K, at no pressure. r²SCAN relaxed the cells to zero pressure, though a cube keeps a shear stress of about 1 GPa, and aged them: it put a vacancy (neutral, and +2) or a proton at each O, or a hydride beside each metal atom, relaxed, undid that and relaxed again, and kept any form that was over 0.04 eV lower with no O–O or metal–metal bond. A wider search can still find lower ones. A sputtered or ALD film isn't made so, and its structure may differ.", "known_errors": "At 34 sites r²SCAN's search was repeated with twice the effort and another seed. Of their 50 lowest barriers, 37 stayed within 0.05 eV. The rest moved by a median of 24%, and three several-fold, mostly as the defect began in another form. At the full cutoff and with opposite finite differences, 12 hops' r²SCAN prefactors moved by 0.08 of a decade (root mean square; 20%), but the harmonic approximation itself wasn't tested. Converged again in cells eight times as large, in r²SCAN at the lower cutoff, 61 barriers moved by 0.10 eV (root mean square; 12% of their mean), and most where the defect rearranges the film widely. Nine more had saddles whose filled level lay over r²SCAN's conduction edge or within 0.3 eV of it, and at least four of those ionised. Even with their electrons kept at the defect, the nine fell by 25% on average (17% in HSE06 at those structures), and two by over 75%. At the same structures, 31 r²SCAN barriers differed in VASP by 0.05 eV (root mean square; 6%). Against the RPA at the same structures, 36 barriers of defects with H were on average 12% lower in r²SCAN, and 7 to 8% in HSE06 and DD-PBE0, while HISS's scattered by 12%. For 24 of bare vacancies, the root mean square difference was 5% in HSE06 and DD-PBE0, 10% in r²SCAN and 14% in HISS.", "lab_check": "We found no measured barrier or rate that is known to be this defect's, so these values are unchecked. Models of films' anneals and transistors' drift that were built on like calculations have missed their tests against measurements.", "cell": {"atoms": "In24 Ga24 Zn24 O96", "side_Å": 12.8, "film's_density_g/cm³": 5.88}, "site": "cell 8, site 93 (In2GaZn), an O that was chosen at random, apart from its cell's others", "charges": [{"charge": "0", "start": {"vacant_O_site_in_the_perfect_film": {"its_metals_(and_how_many_O_each_has)": "Ga at 1.85 Å (4 O), Zn at 1.96 Å (4 O), In at 2.16 Å (5 O), In at 2.38 Å (6 O)", "Bader_charge_e": -1.3, "electron's_potential_energy_over_the_mean_at_O_eV": -0.63}, "hydrogen_is": "two H on metals", "hydrogen": [{"nearest_O_Å": 2.726, "its_metals": "Zn at 1.65 Å (3 O), Ga at 1.76 Å (3 O)", "other_H_Å": 2.275, "Bader_charge_e": -0.5}, {"nearest_O_Å": 2.509, "its_metals": "Ga at 1.72 Å (3 O), In at 1.91 Å (4 O)", "other_H_Å": 2.275, "Bader_charge_e": -0.47}]}, "search": "61 relaxations at neighbouring places, 31 NEBs and 32 saddles", "ionising": "It can give electrons to the conduction band, as it becomes one H on metal and a hydroxyl. In r²SCAN the lowest such way found has its top 1.11 eV over the start. That is only an upper bound, and has no rate, since the band lies well over its true edge at this k-point.", "hops": [{"hop": "H moves among the metals", "saddles_on_the_way": 2, "H_moves_Å": [1.36, 2.34], "film's_change": {"furthest_move": "O by 1.80 Å", "move_over_0.5_Å": "2 O, 2 Zn and 1 Ga", "bonds_broken": "2 In–O and 3 Zn–O", "bonds_made": "1 In–O and 2 Zn–O"}, "saddle": {"its_unstable_mode_moves_most": "H", "hydrogen": [{"nearest_O_Å": 2.763, "its_metals": "Ga at 1.68 Å (3 O), Zn at 1.80 Å (3 O)", "other_H_Å": 3.403, "Bader_charge_e": -0.49}, {"nearest_O_Å": 2.393, "its_metals": "In at 1.90 Å (4 O), Zn at 1.91 Å (4 O)", "other_H_Å": 3.403, "Bader_charge_e": -0.42}], "atoms_within_3.5_Å_of_the_moving_H_xyz": "H 0.00 0.00 0.00; In -0.38 1.85 0.22; Zn 0.41 -0.91 1.63; Zn -1.28 -0.11 -1.89; O -0.53 0.96 2.13; O 1.72 -1.70 0.32; O -0.18 1.54 -1.89; O -2.08 -1.55 -0.76; O -1.07 -2.40 1.94; H 1.78 2.86 -0.46; Zn 1.23 -3.05 -1.00; O 2.26 1.59 2.10", "imaginary_wavenumber_cm⁻¹": 115}, "end": {"hydrogen_is": "two H on metals", "hydrogen": [{"nearest_O_Å": 2.19, "its_metals": "Ga at 1.53 Å (3 O), Zn at 2.13 Å (4 O), In at 2.21 Å (4 O)", "other_H_Å": 3.484, "Bader_charge_e": -0.42}, {"nearest_O_Å": 2.538, "its_metals": "Zn at 1.62 Å (3 O), In at 1.96 Å (4 O)", "other_H_Å": 3.484, "Bader_charge_e": -0.44}]}, "end_over_the_start_eV": {"r²SCAN": 0.06, "HSE06": 0.06, "DD-PBE0": 0.04, "HISS": -0.06, "HSE06, relaxed": 0.06}, "barrier_eV": {"r²SCAN": 0.73, "HSE06": 0.74, "DD-PBE0": 0.75, "HISS": 0.79, "HSE06, relaxed": 0.75}, "barrier's_range_across_methods": {"eV": 0.05, "percent_of_their_mean": 7}, "zero-point_change_eV": -0.06, "other_saddles_that_slow_it": [{"over_r²SCAN's_highest_eV": {"r²SCAN": -0.02, "HSE06": -0.04, "DD-PBE0": -0.05, "HISS": -0.11}, "imaginary_wavenumber_cm⁻¹": 96, "zero-point_change_eV": -0.01, "prefactor_THz": {"100 °C": 16.0, "250 °C": 17.0, "400 °C": 18.0}}], "rates": {"100 °C": {"prefactor_THz": 63.0, "log10_of_the_rate_per_second": {"r²SCAN": 3.3, "HSE06": 3.4, "DD-PBE0": 3.4, "HISS": 3.1, "HSE06, relaxed": 3.3}, "range_in_decades": 0.3, "H's_rate_over_D's": 1.2}, "250 °C": {"prefactor_THz": 46.0, "log10_of_the_rate_per_second": {"r²SCAN": 6.1, "HSE06": 6.2, "DD-PBE0": 6.2, "HISS": 6.0, "HSE06, relaxed": 6.1}, "range_in_decades": 0.2, "H's_rate_over_D's": 1.1}, "400 °C": {"prefactor_THz": 40.0, "log10_of_the_rate_per_second": {"r²SCAN": 7.7, "HSE06": 7.7, "DD-PBE0": 7.7, "HISS": 7.6, "HSE06, relaxed": 7.6}, "range_in_decades": 0.1, "H's_rate_over_D's": 1.1}}, "notes": ["Its rates, and H's over D's (in r²SCAN), count the other saddle given too, while the barrier and the prefactor beside them are those of r²SCAN's highest alone. A height over it is from single points at both saddles, as the search left them, with spin tested only at a narrow gap. Relaxed HSE06 takes HSE06's."]}, {"hop": "from two H on metals to one H on metal and a hydroxyl", "saddles_on_the_way": 2, "H_moves_Å": [1.08, 3.46], "film's_change": {"furthest_move": "O by 1.36 Å", "move_over_0.5_Å": "2 O and 1 Ga", "bonds_broken": "2 In–O and 1 Zn–O", "bonds_made": "1 In–O"}, "saddle": {"its_unstable_mode_moves_most": "H", "hydrogen": [{"nearest_O_Å": 2.537, "its_metals": "Zn at 1.58 Å (3 O), In at 1.89 Å (5 O)", "other_H_Å": 2.766, "Bader_charge_e": -0.47}, {"nearest_O_Å": 1.329, "next_O_Å": 2.56, "between_those_O_Å": 3.41, "nearest_O's_metals": "Ga at 1.85 Å (4 O), Zn at 1.94 Å (4 O), In at 2.56 Å (4 O)", "its_metals": "Ga at 1.76 Å (3 O), In at 2.12 Å (4 O)", "other_H_Å": 2.766, "Bader_charge_e": -0.03}], "atoms_within_3.5_Å_of_the_moving_H_xyz": "H 0.00 0.00 0.00; O 0.69 0.23 -1.11; Ga -0.20 -0.14 1.74; In -1.71 -0.64 -1.07; Zn 0.19 2.10 -1.20; O 1.00 -1.53 1.80; H -2.31 1.16 0.97; Ga 2.28 -0.67 -1.45; O 1.22 1.05 2.31; O -1.70 1.95 -1.72; O -1.06 -2.68 -1.47; O -0.04 3.24 0.36; Zn -1.69 2.57 1.33; O -1.37 -0.37 3.11; O -3.27 -1.06 0.20; In 2.90 -0.44 1.86; O -1.49 -0.45 -3.13", "imaginary_wavenumber_cm⁻¹": 1194}, "end": {"hydrogen_is": "one H on metal and a hydroxyl", "hydrogen": [{"nearest_O_Å": 2.58, "its_metals": "Zn at 1.58 Å (3 O), In at 1.91 Å (5 O)", "other_H_Å": 3.334, "Bader_charge_e": -0.47}, {"nearest_O_Å": 0.982, "next_O_Å": 2.58, "between_those_O_Å": 3.3, "nearest_O's_metals": "Ga at 1.86 Å (4 O), Zn at 1.98 Å (4 O)", "other_H_Å": 3.334, "Bader_charge_e": 0.49}], "trapped_electrons": {"of_the_highest_filled_level": "In with 3 O has 14% (and gains 0.60 e), Ga with 3 O has 13% (and gains 0.58 e)", "closest_of_those_metals": "In–Ga at 2.89 Å, against 3.56 in the perfect film"}}, "end_over_the_start_eV": {"r²SCAN": 0.38, "HSE06": 0.19, "DD-PBE0": 0.19, "HISS": 0.13, "HSE06, relaxed": 0.2}, "barrier_eV": {"r²SCAN": 0.97, "HSE06": 0.93, "DD-PBE0": 0.95, "HISS": 1.0, "HSE06, relaxed": 0.94}, "barrier's_range_across_methods": {"eV": 0.07, "percent_of_their_mean": 7}, "zero-point_change_eV": -0.05, "rates": {"100 °C": {"prefactor_THz": 120.0, "log10_of_the_rate_per_second": {"r²SCAN": 1.0, "HSE06": 1.4, "DD-PBE0": 1.3, "HISS": 0.5, "HSE06, relaxed": 1.4}, "range_in_decades": 0.9, "H's_rate_over_D's": 3.4}, "250 °C": {"prefactor_THz": 52.0, "log10_of_the_rate_per_second": {"r²SCAN": 4.4, "HSE06": 4.7, "DD-PBE0": 4.6, "HISS": 4.1, "HSE06, relaxed": 4.7}, "range_in_decades": 0.7, "H's_rate_over_D's": 2.1}, "400 °C": {"prefactor_THz": 38.0, "log10_of_the_rate_per_second": {"r²SCAN": 6.3, "HSE06": 6.6, "DD-PBE0": 6.5, "HISS": 6.1, "HSE06, relaxed": 6.6}, "range_in_decades": 0.5, "H's_rate_over_D's": 1.8}}}, {"hop": "from two H on metals to H₂", "saddles_on_the_way": 2, "H_moves_Å": [3.1, 3.78], "film's_change": {"furthest_move": "In by 0.80 Å", "move_over_0.5_Å": "1 In and 2 O", "bonds_broken": "2 In–O and 1 Zn–O", "bonds_made": "1 In–O"}, "saddle": {"its_unstable_mode_moves_most": "H", "hydrogen": [{"nearest_O_Å": 2.463, "its_metals": "Zn at 1.74 Å (3 O), In at 2.35 Å (4 O)", "other_H_Å": 1.055, "Bader_charge_e": -0.33}, {"nearest_O_Å": 2.63, "its_metals": "Ga at 1.85 Å (3 O), Zn at 2.05 Å (3 O), In at 2.19 Å (4 O)", "other_H_Å": 1.055, "Bader_charge_e": -0.12}], "atoms_within_3.5_Å_of_the_moving_H_xyz": "H 0.00 0.00 0.00; H -0.11 0.53 -0.90; Ga 1.01 -0.88 1.27; Zn -0.18 2.04 -0.04; In -1.88 -0.76 0.82; O -1.76 -1.62 -1.09; In -0.05 -1.39 -2.24; O 2.53 0.38 1.21; O 1.91 -0.51 -2.16; O 0.75 2.42 1.58; O 2.12 -2.08 0.42; O -1.71 0.78 2.42; O 1.50 2.64 -0.90; Zn 1.58 1.38 -2.42; O -1.73 2.75 -0.76; O 0.79 -1.43 3.02; Ga 2.63 2.15 0.59", "imaginary_wavenumber_cm⁻¹": 894}, "end": {"hydrogen_is": "H₂", "hydrogen": [{"nearest_O_Å": 2.166, "other_H_Å": 0.748, "Bader_charge_e": -0.04}, {"nearest_O_Å": 2.081, "other_H_Å": 0.748, "Bader_charge_e": 0.01}], "trapped_electrons": {"of_the_highest_filled_level": "Ga with 3 O has 14% (and gains 0.65 e), Zn with 3 O has 10% (and gains 0.28 e), In with 4 O has 7% (and gains 0.32 e)", "closest_of_those_metals": "Ga–Zn at 2.78 Å, against 3.13 in the perfect film"}}, "end_over_the_start_eV": {"r²SCAN": 0.07, "HSE06": 0.11, "DD-PBE0": 0.14, "HISS": 0.24, "HSE06, relaxed": 0.12}, "barrier_eV": {"r²SCAN": 1.1, "HSE06": 1.16, "DD-PBE0": 1.19, "HISS": 1.3, "HSE06, relaxed": 1.17}, "barrier's_range_across_methods": {"eV": 0.19, "percent_of_their_mean": 16}, "zero-point_change_eV": -0.1, "rates": {"100 °C": {"prefactor_THz": 350.0, "log10_of_the_rate_per_second": {"r²SCAN": -0.3, "HSE06": -1.1, "DD-PBE0": -1.6, "HISS": -3.0, "HSE06, relaxed": -1.2}, "range_in_decades": 2.6, "H's_rate_over_D's": 3.1}, "250 °C": {"prefactor_THz": 150.0, "log10_of_the_rate_per_second": {"r²SCAN": 3.6, "HSE06": 3.0, "DD-PBE0": 2.7, "HISS": 1.7, "HSE06, relaxed": 2.9}, "range_in_decades": 1.9, "H's_rate_over_D's": 2.2}, "400 °C": {"prefactor_THz": 100.0, "log10_of_the_rate_per_second": {"r²SCAN": 5.8, "HSE06": 5.3, "DD-PBE0": 5.1, "HISS": 4.3, "HSE06, relaxed": 5.3}, "range_in_decades": 1.5, "H's_rate_over_D's": 1.8}}}], "notes": ["It also shifts to and from a neighbouring place, over less than 0.2 eV and with too low a barrier back to count as a hop."]}], "note_on_the_runs": "A run of rough relaxations has up to four, with the time of all and the steps of the longest.", "run_times": ["rough r²SCAN relaxations of a search, in our DFT code, 16 runs (169 atoms): 342 to 680 s each on 8 vCPUs (AMD EPYC).", "rough r²SCAN bands, with their saddles and descents, in our DFT code, 31 runs (169 atoms): 122 to 3,767 s each on 8 vCPUs (AMD EPYC).", "r²SCAN saddle search and single point, in our DFT code, 4 runs (169 atoms): 278 to 351 s each on 8 vCPUs (AMD EPYC).", "single points in HSE06, DD-PBE0, HISS, with the search for lower states, in our DFT code, 6 runs (169 atoms): 36 to 91 s each on one H200.", "HSE06 saddle search and single point, in our DFT code, 3 runs (169 atoms): 31 to 34 s each on one H200.", "r²SCAN relaxation and single point, in our DFT code, 3 runs (169 atoms): 195 to 402 s each on 8 vCPUs (AMD EPYC, Intel Xeon).", "HSE06 relaxation and single point, in our DFT code, 3 runs (169 atoms): 24 to 25 s each on one H200.", "the whole cell's rough r²SCAN force constants, by finite differences, in our DFT code, 4 runs (169 atoms): 167 to 202 s each on one H200.", "the whole cell's rough r²SCAN force constants, by finite differences, in our DFT code (169 atoms): 175 s on one H100.", "single points in r²SCAN, HSE06, DD-PBE0, HISS, with the search for lower states, in our DFT code, 2 runs (169 atoms): 40 to 61 s each on one H100."]}